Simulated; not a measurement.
{"series": "Thermal ALD from MoCl4 and SiH2Cl2", "what_changes": "the film or its face", "about": "These values are gathered from the members' own records, and the series may have further members that aren't given here. A pair of members is compared in the methods that have both. The methods disagree on it if two put it in opposite orders, each by more than any stated margin, and it's otherwise too close to tell if one is within that margin. Signs are counted likewise. A percentage is null where the mean size is within the margin. Agreement between methods doesn't show that they're right.", "quantities": [{"quantity": "the width of the film's window of self-limited growth up to 400 °C, in K (25 for each temperature in it)", "methods_and_checks": ["Our own mean-field simulations of thermal ALD on one face of the film, every 25 °C from 50 to 650 °C, with rate constants from plane-wave DFT: rev-vdW-DF2's structures and vibrations, and each functional's single points. Doses are 10 Pa of the precursor for 2 s and 100 Pa of each co-reactant for 10 s. optB88-vdW is close kin to rev-vdW-DF2, and RPBE has no dispersion, which can give a molecule a false barrier to landing. The model has only the film's own surface and buries free carbon only where a quantity says so, so it can miss the decomposition that ends a real window. It assumes that by-products never return, so that an uphill cycle can run, that a dose of Si or B limits itself, and that just one layer of a compound film can react in a cycle, and mixes freely. It also assumes that H and a co-reactant's own species don't crowd the precursor's, though in DFT's layers they do. Many windows rest on that, so a note gives rev-vdW-DF2's value with shared crowding where it differs. Each cycle has its own list of steps, whose choice can change a carbon-bearing precursor's growth hundreds of times, and decide whether there is any. A full layer can jam, since a step's products need their whole size in it, which can give a false lack of growth. Growth can be very sensitive to those sizes: making one residue 7% smaller cut one cycle's a hundredfold, and giving fragments that differ only in H their own sizes, in place of one, moved some onsets by over 200 K, in several functionals alike. Growth counts as the film's where it's near its composition, the precursor doesn't go on depositing with its residues, and no one foreign solid stays favoured, with over one atom a nm² of its foreign elements on the face, through all the doses (in unlimited growth, the precursor's) of the last cycle, or of most of the last ones where they swing. One usually is after some dose, so a real film may be impure. Growth doesn't count as self-limited where a longer dose of the precursor, or of a co-reactant with Al or Zn, was found to raise the deposit steeply, to several layers. All four functionals put every checked deposition from a halide, a carbonyl or RuO4 too far uphill, by about half of its enthalpy's mean size, so a lack of growth, or etching, may be false even where they agree. This model missed our pass mark against published processes (70% of each outcome right, and temperatures within 50 K, better than guessing their median and 75% in order). So did an earlier version, whose cases guided its changes. It ran at its own doses, on flat faces, and is fitted to no case, but wasn't built blind to any. Growth counted, self-limited or not, at any temperature that the paper tried, unless one foreign solid stayed favoured. The figures are rev-vdW-DF2's. Its new cases are too few for a pass. Of 6 processes that grew the metal, it grew it in 3, but all of those are just old cases with one more dose. In 6 that grew an oxide or a nitride, it grew no metal, but nothing else either. For 7 precursors, its temperatures of decomposition were a mean 219 K from the published ones (42% of the absolute temperature; +162 K with its sign), or 120 K (23%; +40 K) if their carbon can become graphite, against 85 K for guessing their median. Many of the published ones are only upper bounds, and one is disputed. On the old cases, which are no test of the changes, it grew the metal in 19 of the 24 that did (RPBE in 4, and rev-vdW-DF2 in 2 if every adsorbate crowds every other), and wrongly in 3 of the 11 that didn't. It was off by 78 K (16%; +58 K) in 18 lowest reported temperatures of growth, against 47 K for guessing, and by 267 K (50%; +255 K) in 8 of decomposition, or 126 K (24%; +37 K) with graphite, against 86 K. Temperatures outside 50 to 650 °C count as those ends, and without graphite 9 of the 15 precursors didn't decompose below 650 °C. Most of the processes that grew the metal burn the ligands of Ru, Rh or Ir, and none confirms the model's growth from a chloride, or of a silicide or an aluminide. The model also missed our pass mark on published processes for Co, Cu, Ni, Pt, W and four nitrides, with no silicide or aluminide among them. They were listed beforehand, but the model was then changed after runs on closely related cycles, and a few weren't calculated. In rev-vdW-DF2 it grew the metal in 13 of 15 that did (7 if every adsorbate crowds every other, and 4 in RPBE), though two of those were only a Cu precursor's own decomposition. The count stayed at 13 until more of nitrogen's steps were added, which made it 14, but that came after these results had been seen, so the gain is no test. It grew the metal in just 2 of 12 more that had been set aside as poorer tests. It grew a conducting nitride in 2 of 10 that did, and only from 450 °C. Of 28 that gave an oxide, another nitride or nothing, it wrongly grew the conductor in 11 (4 with that crowding), and nothing in 14. With O₂ or O₃ as the only co-reactant, all 12 processes of Co, Cu, Ni and W really gave oxides, but it gave the metal in 7. It was off by a mean 122 K (23% of the absolute temperature; +89 K with its sign) in 11 lowest reported temperatures of growth, most of all on the nitrides, against 79 K for guessing their median. In 11 temperatures of decomposition, many only bounds and none on Cu or Ni, it was off by 264 K (51%; +264 K), or 135 K (26%; +84 K) with graphite, against 66 K. Those figures count as 650 °C the 2 that didn't grow below that, and the 7 that didn't decompose (1 with graphite)."], "members": [{"member": "Mo₃Si(110)", "note": "In rev-vdW-DF2 at 175 to 400 °C a dose converts or removes nearly all of the main solid in the one layer within reach, so with a deeper reach it might go on.", "rev-vdW-DF2": 0.0, "r²SCAN+rVV10": 0.0, "optB88-vdW": 0.0, "RPBE": 0.0}, {"member": "Mo₅Si₃(110)", "note": "MoCl3 leaves as fast as its vapour pressure in the model allows at 350 to 400 °C in rev-vdW-DF2; 350 to 425 °C in r²SCAN+rVV10; 375 to 425 °C in optB88-vdW. That rate is an upper bound, and the pressure can be several powers of ten off, so any etching, onset or end of growth there is unsure.", "rev-vdW-DF2": 0.0, "r²SCAN+rVV10": 0.0, "optB88-vdW": 0.0, "RPBE": 0.0}], "agreement": {"margin": 25.0, "all methods but RPBE": {"on_each_member's_sign": {"agree": 0, "disagree": 0, "too_close_to_tell": 2}, "on_each_pair's_order": {"agree": 0, "disagree": 0, "too_close_to_tell": 1}}, "all methods": {"on_each_member's_sign": {"agree": 0, "disagree": 0, "too_close_to_tell": 2}, "on_each_pair's_order": {"agree": 0, "disagree": 0, "too_close_to_tell": 1}}, "r²SCAN+rVV10 against rev-vdW-DF2": {"on_each_member's_sign": {"agree": 0, "disagree": 0, "too_close_to_tell": 2}, "on_each_pair's_order": {"agree": 0, "disagree": 0, "too_close_to_tell": 1}, "mean_difference": 0.0, "mean_absolute_difference_as_percent_of_the_mean_size": null, "mean_absolute_difference_in_changes_between_members_as_percent_of_their_mean_size": null}, "optB88-vdW against rev-vdW-DF2": {"on_each_member's_sign": {"agree": 0, "disagree": 0, "too_close_to_tell": 2}, "on_each_pair's_order": {"agree": 0, "disagree": 0, "too_close_to_tell": 1}, "mean_difference": 0.0, "mean_absolute_difference_as_percent_of_the_mean_size": null, "mean_absolute_difference_in_changes_between_members_as_percent_of_their_mean_size": null}, "RPBE against rev-vdW-DF2": {"on_each_member's_sign": {"agree": 0, "disagree": 0, "too_close_to_tell": 2}, "on_each_pair's_order": {"agree": 0, "disagree": 0, "too_close_to_tell": 1}, "mean_difference": 0.0, "mean_absolute_difference_as_percent_of_the_mean_size": null, "mean_absolute_difference_in_changes_between_members_as_percent_of_their_mean_size": null}}}]}